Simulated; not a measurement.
{"material": "R-3 NiTiO₃(10-11) on I4/mmm Ba₂HfS₄(001)", "family": "junctions of semiconductors and insulators", "design": {"substrate": "Ba2HfS4", "film": "NiTiO3", "fit": 1}, "method": "One abrupt interface between two stoichiometric slabs in vacuum, at 0 K, with the film strained to the substrate. Indices are on the axes of each space group's standard setting. Each crystal was relaxed beforehand in r²SCAN+rVV10 in VASP. The learned potential PET-MAD ranked its faces and endings, and with D3 chose the arrangement, and but for magnetic metals and some other magnets set the film's thinning and inner displacements and each slab's far face, which DFT holds as they are. r²SCAN+rVV10 in our DFT code (PAW, 480 eV, dipole correction) relaxed up to 6 Å on each side of the interface, and the same atoms of each slab alone, for up to three pairs of endings. The values are those of the pair with the highest work of separation less the cost of its two cuts, which is the potential's less what the bare slabs gain in DFT. Band edges are those of the unstrained bulk crystals in HSE06, plus any spin–orbit shift from r²SCAN in VASP, lined up by the atoms' potentials in each slab's middle, and followed to the interface along any field there.", "check_against_measurements": {"summary": "The valence offsets were compared with published measurements on 103 pairs, whatever face was measured, and the conduction offsets on 40, many of them derived from measured gaps. They were 0.91 and 0.93 eV off (root mean square). Half of the valence offsets were within 0.38 eV, but 19 missed by over 1 eV, and the worst by 3.9 eV. Sorted afterwards, those with a face that is said to be made neutral by a partly filled plane, or with a warning of a field, did no better than predicting no change, and those with a gap of over 6 eV were about 1.2 eV off. The work and the dipole are unchecked. About a fifth of the library was added after this comparison: most of its magnets, ordered alloys and semimetals, every crystal of over 24 atoms, and those with Pr, Nd or a noble gas.", "properties": {"valence offset": {"bar": "missed, with a mean error in a change of 0.92 eV, against a bar of 0.35 and 1.76 for predicting no change", "least_change_taken_as_resolved": "0.95 eV"}, "conduction offset": {"bar": "missed, with a mean error in a change of 0.70 eV, against a bar of 0.35 and 1.42 for predicting no change", "least_change_taken_as_resolved": "0.95 eV"}}}, "known_limit": "Our DFT code often warns that a k-mesh, which is shifted off Γ, lacks the crystal's symmetry. For 107 bulk crystals with that warning, the HSE06 gaps were within 0.1 eV of VASP's. Its effect on the slabs is untested.", "warnings": ["HSE06 can miss a magnet's gap by over 1 eV. It makes those of iron(III)'s and chromium(III)'s oxides too wide, and those of manganese(II)'s compounds too narrow.", "Nothing tests how far the two crystals would react in time, or whether this interface could be grown. Other faces, endings or oxygen contents can give very different values."], "substrate": {"formula": "Ba2HfS4", "space_group": "I4/mmm", "lattice_lengths_A": [4.922, 4.922, 15.737], "face": "(001)", "cells_in_the_ending": 1, "outer_planes_before_relaxing": "S, Ba at 0.3 Å, HfS₂ at 2.6 Å", "on_the_relaxed_bare_face": "each element's outermost atom lies at a depth of 0.0 Å for S, 0.4 Å for Ba and 2.5 Å for Hf", "hse06_gap_eV": 1.62, "r2scan_rvv10_gap_without_spin_orbit_coupling_eV": 1.15, "spin_orbit_coupling_included": true, "bare_ionisation_energy_eV": 4.91, "bare_electron_affinity_eV": 3.28}, "film": {"formula": "NiTiO3", "space_group": "R-3", "lattice_lengths_A": [5.018, 5.018, 13.658], "face": "(10-11)", "cells_in_the_ending": 1, "outer_planes_before_relaxing": "O₂, Ni₂ at 0.4 Å, O₂ at 0.8 Å, Ti₂ at 1.2 Å", "on_the_relaxed_bare_face": "each element's outermost atom lies at a depth of 0.0 Å for O, 0.5 Å for Ni and 1.2 Å for Ti", "note": "The lattice lengths are the unstrained crystal's, and the bare levels the strained film's.", "hse06_gap_eV": 4.17, "r2scan_rvv10_gap_without_spin_orbit_coupling_eV": 2.34, "spin_orbit_coupling_included": false, "bare_ionisation_energy_eV": 7.36, "bare_electron_affinity_eV": 3.2}, "fit": "1 cell of NiTiO₃(10-11) on 2 of Ba₂HfS₄(001), with [1-210] along [010], in 48.5 Å² and 142 atoms; the film is strained by +3.0% and −1.9% in the plane and +0.6% along its normal", "values": {"valence_offset_eV": -0.88, "conduction_offset_eV": 1.67, "work_of_separation_J_per_m2": 0.98, "shortest_distance_across_A": 2.37, "interface_dipole_eV": 1.58, "alignment": "straddling (type I), with the lower conduction edge in Ba₂HfS₄ and the higher valence edge in Ba₂HfS₄"}, "standard_errors": {}, "definitions": {"valence_offset_eV": "The film's valence edge less the substrate's.", "conduction_offset_eV": "The film's conduction edge less the substrate's.", "work_of_separation_J_per_m2": "The energy to part the interface into two relaxed slabs, with the film still strained.", "shortest_distance_across_A": "The shortest distance between an atom of the substrate and one of the film.", "interface_dipole_eV": "How far joining raises the film's levels against the substrate's, from where a common vacuum level puts them."}, "search": ["the learned potential PET-MAD, with D3's dispersion, relaxed 32 placings, and has a work of separation of 1.01 J/m² for this one", "Ba₂HfS₄ ends, before relaxing and in one cell of its face, in S, Ba at 0.3 Å, HfS₂ at 2.6 Å", "NiTiO₃ ends, before relaxing and in one cell of its face, in O₂, Ni₂ at 0.4 Å, O₂ at 0.8 Å, Ti₂ at 1.2 Å", "the potential has no spin, and was given Mg in place of Ni"], "other_endings": [], "bonding": "shortest distance across 2.37 Å (Ni–S, the film's atom first); contacts within 1.17 times their covalent radii and 0.7 Å of both atoms' shortest: Ni–S 4.1 per nm² at 2.37–2.52 Å, O–Ba 4.1 per nm² at 2.54–2.60 Å", "magnetism": ["bulk NiTiO₃ is antiferromagnetic, with 1.6 µB on Ni, which came lowest from 8 collinear starts in VASP's r²SCAN before it was relaxed, by 3 meV for each magnetic atom; longer and non-collinear orders weren't tried, and the real crystal's may differ", "in our DFT code's spheres, which differ from VASP's, its magnetic atoms nearest the interface have 1.6 µB on Ni, against 1.5 µB on Ni at the bare face; inside the slab they have 1.6 µB on Ni", "NiTiO₃'s cells are counted as magnetic ones, and its slab's moments needn't cancel", "with spins started as in the bulk, the joined cell has 0.0 µB, and its parts 0.0"], "moments_of_the_structures_atoms_bohr_magnetons": [0.0, 0.0, 0.0, -0.0, -0.0, 0.0, 0.0, -0.0, -0.0, 0.0, 0.0, -0.0, 0.0, 0.0, -0.0, -0.0, 0.0, 0.0, -0.0, -0.0, 0.05, 0.0, 0.0, 0.0, 0.0, -0.0, -0.0, 0.0, 0.0, 0.0, -0.0, -0.0, 0.0, -0.0, 0.0, 0.0, -0.0, -0.0, -0.0, 0.0, -0.0, -0.05, -0.05, 0.05, 1.56, -1.56, -0.03, 0.03, -0.02, 0.02, -0.1, 0.1, -0.1, 0.1, -0.03, 0.03, -0.07, 0.07, 1.63, -1.63, -0.07, 0.07, -0.07, 0.07, 1.63, -1.63, -0.07, 0.07, -0.04, 0.04, -0.07, 0.07, -0.08, 0.08, -0.04, 0.04, -0.07, 0.07, 1.62, -1.62, -0.06, 0.06, -0.06, 0.06, 1.62, -1.62, -0.07, 0.07, -0.03, 0.03, -0.07, 0.07, -0.07, 0.07, -0.03, 0.03, -0.07, 0.07, 1.62, -1.62, -0.06, 0.06, -0.06, 0.06, 1.62, -1.62, -0.07, 0.07, -0.04, 0.04, -0.08, 0.08, -0.07, 0.07, -0.04, 0.04, -0.07, 0.08, 1.62, -1.61, -0.07, 0.07, -0.07, 0.07, 1.63, -1.62, -0.07, 0.07, -0.03, 0.03, -0.09, 0.08, -0.07, 0.09, -0.03, 0.03, -0.03, 0.03, 1.56, -1.56, -0.05, 0.04], "structure": {"cell_A": [[4.922, 0.0, 0.0], [0.0, 9.844, 0.0], [0.0, 0.0, 57.6]], "symbols": "S Ba Hf S S Ba S S Ba Hf S S Ba S S Ba Hf S S Ba S S Ba Hf S S Ba S S Ba Hf S S Ba S S Ba Hf S S Ba S O O Ni Ni O O Ti Ti O O O O Ti Ti O O Ni Ni O O O O Ni Ni O O Ti Ti O O O O Ti Ti O O Ni Ni O O O O Ni Ni O O Ti Ti O O O O Ti Ti O O Ni Ni O O O O Ni Ni O O Ti Ti O O O O Ti Ti O O Ni Ni O O O O Ni Ni O O Ti Ti O O O O Ti Ti O O Ni Ni O O", "substrate_atoms": 42, "positions_from_the_learned_potential_A": [[4.92, 4.92, 7.25], [2.46, 2.46, 7.67], [0.0, 4.92, 9.77], [2.46, 4.92, 9.81], [0.0, 2.46, 9.81], [2.46, 2.46, 12.04], [4.92, 4.92, 12.36], [2.46, 2.46, 15.12], [4.92, 4.92, 15.43], [2.46, 2.46, 17.67], [4.92, 2.46, 17.67], [2.46, 4.92, 17.67], [0.0, 0.0, 19.91], [2.46, 2.46, 20.23], [4.92, 4.92, 22.98], [2.46, 2.46, 23.3], [4.85, 0.0, 25.57], [2.39, 9.82, 25.5], [0.01, 2.46, 25.47], [2.41, 2.49, 27.68], [4.56, 0.09, 28.08], [4.92, 9.84, 7.25], [2.46, 7.38, 7.67], [0.0, 9.84, 9.77], [2.46, 9.84, 9.81], [0.0, 7.38, 9.81], [2.46, 7.38, 12.04], [4.92, 9.84, 12.36], [2.46, 7.38, 15.12], [4.92, 9.84, 15.43], [2.46, 7.38, 17.67], [4.92, 7.38, 17.67], [2.46, 9.84, 17.67], [0.0, 4.92, 19.91], [2.46, 7.38, 20.23], [4.92, 9.84, 22.98], [2.46, 7.38, 23.3], [0.08, 4.91, 25.51], [2.54, 4.95, 25.5], [0.07, 7.37, 25.59], [2.71, 7.27, 27.73], [0.25, 4.78, 28.09], [2.63, 0.45, 50.35], [0.17, 5.37, 50.35], [3.41, 6.25, 49.85], [0.95, 1.33, 49.85], [4.5, 2.8, 49.47], [2.04, 7.72, 49.47], [3.27, 9.22, 49.13], [0.81, 4.3, 49.13], [0.11, 9.78, 48.8], [2.58, 4.86, 48.79], [1.79, 2.41, 48.41], [4.25, 7.33, 48.41], [3.41, 3.13, 47.98], [0.94, 8.06, 47.98], [2.4, 9.53, 47.56], [4.87, 4.61, 47.56], [3.38, 5.96, 47.06], [0.92, 1.04, 47.06], [4.07, 1.92, 46.72], [1.61, 6.84, 46.72], [0.23, 9.01, 46.21], [2.69, 4.09, 46.21], [0.92, 4.98, 45.82], [3.38, 0.05, 45.82], [1.88, 1.45, 45.33], [4.34, 6.37, 45.33], [0.91, 7.79, 44.99], [3.38, 2.87, 44.99], [2.6, 8.46, 44.58], [0.14, 3.54, 44.58], [4.17, 1.11, 44.18], [1.71, 6.03, 44.18], [0.93, 1.78, 43.77], [3.39, 6.7, 43.77], [4.89, 8.1, 43.39], [2.43, 3.18, 43.39], [0.94, 4.65, 42.94], [3.4, 9.57, 42.94], [1.65, 0.59, 42.55], [4.11, 5.52, 42.55], [2.66, 7.61, 42.04], [0.19, 2.69, 42.04], [3.37, 3.56, 41.65], [0.91, 8.48, 41.65], [4.33, 0.11, 41.2], [1.87, 5.03, 41.2], [3.38, 6.43, 40.82], [0.91, 1.51, 40.82], [0.14, 7.1, 40.41], [2.6, 2.18, 40.41], [1.71, 9.6, 40.01], [4.17, 4.67, 40.01], [3.39, 0.42, 39.6], [0.93, 5.34, 39.6], [2.43, 6.74, 39.23], [4.89, 1.82, 39.23], [3.4, 3.29, 38.77], [0.94, 8.21, 38.77], [4.11, 9.08, 38.38], [1.65, 4.16, 38.38], [0.19, 6.26, 37.88], [2.66, 1.33, 37.88], [0.91, 2.2, 37.48], [3.37, 7.12, 37.48], [1.87, 8.59, 37.03], [4.33, 3.67, 37.03], [0.91, 5.07, 36.66], [3.38, 0.15, 36.66], [2.6, 5.74, 36.25], [0.14, 0.82, 36.25], [4.17, 8.24, 35.85], [1.71, 3.32, 35.85], [0.93, 8.92, 35.45], [3.39, 3.99, 35.44], [4.89, 5.39, 35.08], [2.44, 0.49, 35.08], [0.92, 1.88, 34.6], [3.37, 6.79, 34.64], [1.61, 7.7, 34.21], [4.07, 2.78, 34.19], [2.68, 4.95, 33.7], [0.22, 0.05, 33.73], [3.38, 0.91, 33.31], [0.9, 5.81, 33.32], [4.31, 7.17, 32.92], [1.88, 2.27, 32.85], [3.35, 3.74, 32.43], [0.86, 8.66, 32.49], [0.03, 4.49, 31.94], [2.48, 9.38, 31.94], [1.6, 6.92, 31.6], [4.21, 2.01, 31.59], [3.36, 7.6, 31.44], [1.04, 2.63, 31.28], [2.28, 4.11, 30.98], [4.72, 9.01, 31.09], [3.49, 0.6, 30.42], [0.62, 5.61, 30.41], [3.87, 6.72, 30.0], [1.79, 1.61, 30.03]], "relaxed_positions_A": [[4.92, 4.92, 7.25], [2.46, 2.46, 7.67], [0.0, 4.92, 9.77], [2.46, 4.92, 9.81], [0.0, 2.46, 9.81], [2.46, 2.46, 12.04], [4.92, 4.92, 12.36], [2.46, 2.46, 15.12], [4.92, 4.92, 15.43], [2.46, 2.46, 17.67], [4.92, 2.46, 17.67], [2.46, 4.92, 17.67], [0.0, 0.0, 19.91], [2.46, 2.46, 20.23], [4.92, 4.92, 22.98], [2.46, 2.46, 23.3], [4.85, 0.01, 25.61], [2.39, 9.82, 25.53], [0.02, 2.47, 25.51], [2.49, 2.51, 27.78], [4.56, 0.09, 28.14], [4.92, 9.84, 7.25], [2.46, 7.38, 7.67], [0.0, 9.84, 9.77], [2.46, 9.84, 9.81], [0.0, 7.38, 9.81], [2.46, 7.38, 12.04], [4.92, 9.84, 12.36], [2.46, 7.38, 15.12], [4.92, 9.84, 15.43], [2.46, 7.38, 17.67], [4.92, 7.38, 17.67], [2.46, 9.84, 17.67], [0.0, 4.92, 19.91], [2.46, 7.38, 20.23], [4.92, 9.84, 22.98], [2.46, 7.38, 23.3], [0.08, 4.91, 25.52], [2.53, 4.95, 25.53], [0.04, 7.37, 25.64], [2.65, 7.26, 27.83], [0.25, 4.74, 28.16], [2.61, 0.46, 50.27], [0.15, 5.38, 50.27], [3.39, 6.26, 49.77], [0.93, 1.34, 49.77], [4.47, 2.81, 49.39], [2.01, 7.73, 49.39], [3.24, 9.23, 49.06], [0.78, 4.31, 49.06], [0.09, 9.79, 48.72], [2.55, 4.87, 48.72], [1.77, 2.42, 48.33], [4.23, 7.34, 48.33], [3.38, 3.14, 47.9], [0.92, 8.06, 47.9], [2.38, 9.54, 47.48], [4.84, 4.62, 47.48], [3.36, 5.97, 46.98], [0.9, 1.05, 46.98], [4.05, 1.93, 46.65], [1.58, 6.85, 46.65], [0.21, 9.02, 46.13], [2.67, 4.1, 46.13], [0.89, 4.99, 45.75], [3.35, 0.06, 45.75], [1.85, 1.46, 45.25], [4.31, 6.38, 45.25], [0.89, 7.8, 44.91], [3.35, 2.88, 44.91], [2.57, 8.47, 44.5], [0.11, 3.55, 44.5], [4.14, 1.12, 44.1], [1.68, 6.04, 44.1], [0.91, 1.79, 43.69], [3.37, 6.71, 43.69], [4.87, 8.11, 43.31], [2.41, 3.19, 43.31], [0.91, 4.66, 42.86], [3.38, 9.58, 42.86], [1.63, 0.6, 42.47], [4.09, 5.53, 42.47], [2.63, 7.62, 41.96], [0.17, 2.7, 41.96], [3.34, 3.57, 41.57], [0.88, 8.49, 41.57], [4.31, 0.12, 41.12], [1.85, 5.04, 41.12], [3.35, 6.44, 40.74], [0.89, 1.52, 40.74], [0.11, 7.11, 40.33], [2.57, 2.19, 40.33], [1.68, 9.61, 39.93], [4.14, 4.68, 39.93], [3.37, 0.43, 39.52], [0.91, 5.35, 39.52], [2.41, 6.75, 39.15], [4.87, 1.83, 39.15], [3.38, 3.3, 38.69], [0.91, 8.22, 38.69], [4.09, 9.09, 38.3], [1.63, 4.17, 38.3], [0.17, 6.27, 37.8], [2.63, 1.34, 37.8], [0.88, 2.21, 37.41], [3.34, 7.13, 37.41], [1.85, 8.6, 36.96], [4.31, 3.68, 36.96], [0.89, 5.08, 36.58], [3.35, 0.16, 36.58], [2.57, 5.75, 36.17], [0.11, 0.83, 36.17], [4.14, 8.25, 35.77], [1.68, 3.33, 35.77], [0.9, 8.92, 35.37], [3.37, 3.98, 35.35], [4.88, 5.41, 35.0], [2.43, 0.51, 34.99], [0.91, 1.83, 34.55], [3.35, 6.74, 34.58], [1.62, 7.7, 34.16], [4.08, 2.78, 34.12], [2.65, 4.96, 33.64], [0.19, 0.06, 33.67], [3.38, 1.0, 33.25], [0.91, 5.89, 33.26], [4.31, 7.19, 32.91], [1.86, 2.29, 32.82], [3.35, 3.77, 32.36], [0.89, 8.68, 32.43], [0.04, 4.54, 31.94], [2.52, 9.41, 31.95], [1.61, 6.92, 31.55], [4.19, 2.01, 31.53], [3.39, 7.59, 31.41], [1.04, 2.61, 31.23], [2.27, 4.1, 30.9], [4.75, 9.01, 31.02], [3.49, 0.54, 30.38], [0.63, 5.54, 30.35], [3.94, 6.68, 30.0], [1.83, 1.55, 30.05]], "largest_force_eV_per_A": 0.057}, "run_times": ["structure search with the learned potential PET-MAD and D3 (142 atoms): 267 s on 16 vCPUs (AMD EPYC).", "r²SCAN+rVV10 potentials and edges of a bulk crystal in our DFT code, 2 runs (7 to 20 atoms): 10 to 50 s each on 16 vCPUs (AMD EPYC, Intel Xeon).", "HSE06 band edges of a bulk crystal in our DFT code (7 atoms): 9 s on 16 vCPUs (AMD EPYC).", "HSE06 band edges of a bulk crystal in our DFT code (20 atoms): 26 s on 60 vCPUs (Intel Xeon).", "r²SCAN+rVV10 relaxation of a slab in our DFT code, 3 runs (42 to 142 atoms): 156 to 1,045 s each on 16 vCPUs (AMD EPYC, Intel Xeon).", "r²SCAN+rVV10 single point of a slab in our DFT code, 3 runs (42 to 142 atoms): 26 to 236 s each on 16 vCPUs (AMD EPYC, Intel Xeon)."]}